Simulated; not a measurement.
{"material": "C2/c Ta₂O₅(100) on P-3m1 CaMg₂Bi₂(0001)", "family": "junctions of semiconductors and insulators", "design": {"substrate": "CaMg2Bi2", "film": "Ta2O5", "fit": 1}, "method": "One abrupt interface between two stoichiometric slabs in vacuum, at 0 K, with the film strained to the substrate. Indices are on the axes of each space group's standard setting. Each crystal was relaxed beforehand in r²SCAN+rVV10 in VASP. The learned potential PET-MAD ranked its faces and endings, and with D3 chose the arrangement, and but for magnetic metals and some other magnets set the film's thinning and inner displacements and each slab's far face, which DFT holds as they are. r²SCAN+rVV10 in our DFT code (PAW, 480 eV, dipole correction) relaxed up to 6 Å on each side of the interface, and the same atoms of each slab alone, for up to three pairs of endings. The values are those of the pair with the highest work of separation less the cost of its two cuts, which is the potential's less what the bare slabs gain in DFT. Band edges are those of the unstrained bulk crystals in HSE06, plus any spin–orbit shift, lined up by the atoms' potentials in each slab's middle, and followed to the interface along any field there. The spin–orbit shifts of CaMg₂Bi₂ are HSE06's own, on that build. They're how far the whole zone's edges move, against the mean potential, when the coupling is turned on. The spin–orbit shifts of Ta₂O₅ are from r²SCAN in VASP.", "check_against_measurements": {"summary": "The valence offsets were compared with published measurements on 103 pairs, whatever face was measured, and the conduction offsets on 40, many of them derived from measured gaps. They were 0.91 and 0.93 eV off (root mean square). Half of the valence offsets were within 0.38 eV, but 19 missed by over 1 eV, and the worst by 3.9 eV. Sorted afterwards, those with a face that is said to be made neutral by a partly filled plane, or with a warning of a field, did no better than predicting no change, and those with a gap of over 6 eV were about 1.2 eV off. The work and the dipole are unchecked. About a fifth of the library was added after this comparison: most of its magnets, ordered alloys and semimetals, every crystal of over 24 atoms, and those with Pr, Nd or a noble gas.", "properties": {"valence offset": {"bar": "missed, with a mean error in a change of 0.92 eV, against a bar of 0.35 and 1.76 for predicting no change", "least_change_taken_as_resolved": "0.95 eV"}, "conduction offset": {"bar": "missed, with a mean error in a change of 0.70 eV, against a bar of 0.35 and 1.42 for predicting no change", "least_change_taken_as_resolved": "0.95 eV"}}}, "known_limit": "Our DFT code often warns that a k-mesh, which is shifted off Γ, lacks the crystal's symmetry. For 107 bulk crystals with that warning, the HSE06 gaps were within 0.1 eV of VASP's. Its effect on the slabs is untested.", "warnings": ["This is the B form of Ta₂O₅, which is made under pressure, and not the form of usual films.", "Nothing tests how far the two crystals would react in time, or whether this interface could be grown. Other faces, endings or oxygen contents can give very different values."], "caution": "Some of these results are doubtful; see the notes after them.", "substrate": {"formula": "CaMg2Bi2", "space_group": "P-3m1", "lattice_lengths_A": [4.734, 4.734, 7.651], "face": "(0001)", "cells_in_the_ending": 1, "outer_planes_before_relaxing": "Mg, Bi at 1.0 Å, Ca at 2.8 Å", "on_the_relaxed_bare_face": "each element's outermost atom lies at a depth of 0.0 Å for Mg, 0.6 Å for Bi and 2.6 Å for Ca", "hse06_gap_eV": 0.5, "r2scan_rvv10_gap_without_spin_orbit_coupling_eV": 1.05, "spin_orbit_coupling_included": true, "bare_ionisation_energy_eV": 3.22, "bare_electron_affinity_eV": 2.72}, "film": {"formula": "Ta2O5", "space_group": "C2/c", "lattice_lengths_A": [12.798, 4.838, 5.511], "face": "(100)", "cells_in_the_ending": 1, "outer_planes_before_relaxing": "O₂, Ta₂ at 0.8 Å, O₂ at 1.2 Å, O₂ at 2.5 Å", "on_the_relaxed_bare_face": "each element's outermost atom lies at a depth of 0.0 Å for O and 0.8 Å for Ta", "note": "The lattice lengths are the unstrained crystal's, and the bare levels the strained film's.", "hse06_gap_eV": 4.66, "r2scan_rvv10_gap_without_spin_orbit_coupling_eV": 3.68, "spin_orbit_coupling_included": true, "bare_ionisation_energy_eV": 8.93, "bare_electron_affinity_eV": 4.26}, "fit": "3 cells of Ta₂O₅(100) on 4 of CaMg₂Bi₂(0001), with [010] along [11-20], in 77.6 Å² and 186 atoms; the film is strained by −0.8% and −2.1% in the plane and +0.8% along its normal", "values": {"valence_offset_eV": null, "conduction_offset_eV": null, "work_of_separation_J_per_m2": 0.78, "shortest_distance_across_A": 2.03, "interface_dipole_eV": null, "alignment": null}, "standard_errors": {"valence_offset_eV": null, "conduction_offset_eV": null, "interface_dipole_eV": null}, "definitions": {"valence_offset_eV": "The film's valence edge less the substrate's.", "conduction_offset_eV": "The film's conduction edge less the substrate's.", "work_of_separation_J_per_m2": "The energy to part the interface into two relaxed slabs, with the film still strained.", "shortest_distance_across_A": "The shortest distance between an atom of the substrate and one of the film.", "interface_dipole_eV": "How far joining raises the film's levels against the substrate's, from where a common vacuum level puts them.", "standard_errors": "Rough allowances for tied endings, a field in a slab, charge in r²SCAN's bands or a semimetal's gap on the k-mesh. They aren't statistical, and leave out the method's own error."}, "search": ["the learned potential PET-MAD, with D3's dispersion, relaxed 32 placings, and has a work of separation of 0.95 J/m² for this one", "CaMg₂Bi₂ ends, before relaxing and in one cell of its face, in Mg, Bi at 1.0 Å, Ca at 2.8 Å", "Ta₂O₅ ends, before relaxing and in one cell of its face, in O₂, Ta₂ at 0.8 Å, O₂ at 1.2 Å, O₂ at 2.5 Å"], "other_endings": [], "bonding": "shortest distance across 2.03 Å (O–Mg, the film's atom first); contacts within 1.17 times their covalent radii and 0.7 Å of both atoms' shortest: O–Mg 6.4 per nm² at 2.03–2.12 Å, Ta–Bi 2.6 per nm² at 3.34–3.63 Å", "structure": {"cell_A": [[4.734, 0.0, 0.0], [0.0, 16.399, 0.0], [0.0, 0.0, 53.76]], "symbols": "Mg Bi Ca Bi Mg Mg Bi Ca Bi Mg Mg Bi Ca Bi Mg Mg Bi Ca Bi Mg Mg Bi Ca Bi Mg Mg Bi Ca Bi Mg Mg Bi Ca Bi Mg Mg Bi Ca Bi Mg Mg Bi Ca Bi Mg Mg Bi Ca Bi Mg Mg Bi Ca Bi Mg Mg Bi Ca Bi Mg O O Ta Ta O O O O O O Ta Ta O O O O Ta Ta O O O O O O Ta Ta O O O O Ta Ta O O O O O O Ta Ta O O O O Ta Ta O O O O O O Ta Ta O O O O Ta Ta O O O O O O Ta Ta O O O O Ta Ta O O O O O O Ta Ta O O O O Ta Ta O O O O O O Ta Ta O O O O Ta Ta O O O O O O Ta Ta O O O O Ta Ta O O O O O O Ta Ta O O", "substrate_atoms": 60, "positions_from_the_learned_potential_A": [[2.37, 1.37, 6.66], [0.0, 2.74, 7.28], [0.0, 0.0, 9.25], [2.37, 1.37, 11.11], [0.0, 2.73, 12.1], [2.37, 1.37, 14.07], [0.0, 2.73, 15.07], [0.0, 0.0, 16.91], [2.37, 1.37, 18.76], [0.0, 2.73, 19.75], [2.37, 1.37, 21.72], [0.02, 2.74, 22.68], [4.59, 0.08, 24.59], [2.04, 1.42, 26.41], [4.36, 2.44, 27.81], [4.73, 5.47, 6.66], [2.37, 6.84, 7.28], [2.37, 4.1, 9.25], [4.73, 5.47, 11.11], [2.37, 6.83, 12.1], [4.73, 5.47, 14.07], [2.37, 6.83, 15.07], [2.37, 4.1, 16.91], [4.73, 5.47, 18.76], [2.37, 6.83, 19.75], [4.73, 5.47, 21.72], [2.36, 6.83, 22.71], [2.53, 4.07, 24.62], [0.3, 5.21, 26.5], [2.72, 6.63, 27.29], [2.37, 9.57, 6.66], [0.0, 10.94, 7.28], [0.0, 8.2, 9.25], [2.37, 9.57, 11.11], [0.0, 10.93, 12.1], [2.37, 9.57, 14.07], [0.0, 10.93, 15.07], [0.0, 8.2, 16.91], [2.37, 9.57, 18.76], [0.0, 10.93, 19.75], [2.37, 9.57, 21.72], [0.0, 10.91, 22.7], [4.65, 8.13, 24.7], [2.05, 9.6, 26.43], [4.19, 11.3, 27.3], [4.73, 13.67, 6.66], [2.37, 15.04, 7.28], [2.37, 12.3, 9.25], [0.0, 13.67, 11.11], [2.37, 15.03, 12.1], [0.0, 13.67, 14.07], [2.37, 15.03, 15.07], [2.37, 12.3, 16.91], [0.0, 13.67, 18.76], [2.37, 15.03, 19.75], [0.0, 13.67, 21.72], [2.34, 15.04, 22.68], [2.39, 12.29, 24.52], [0.2, 13.77, 26.21], [2.61, 15.11, 27.31], [3.62, 12.28, 47.1], [3.22, 15.02, 47.1], [4.46, 13.81, 46.24], [2.38, 0.14, 46.25], [0.85, 15.39, 46.21], [1.26, 12.65, 46.2], [2.99, 0.02, 44.46], [3.86, 13.68, 44.46], [1.36, 14.52, 43.13], [0.76, 0.85, 43.13], [2.28, 16.06, 42.73], [4.58, 13.33, 42.73], [3.07, 12.36, 41.88], [3.78, 15.09, 41.88], [1.41, 16.15, 40.8], [0.71, 13.42, 40.8], [2.2, 12.46, 39.94], [4.65, 15.2, 39.94], [3.15, 13.99, 39.55], [3.7, 0.32, 39.55], [0.65, 14.83, 38.21], [1.47, 12.1, 38.21], [3.7, 12.95, 36.87], [3.15, 15.69, 36.88], [4.65, 14.48, 36.48], [2.2, 0.81, 36.48], [0.71, 16.26, 35.63], [1.41, 13.52, 35.63], [3.78, 14.56, 34.51], [3.07, 0.9, 34.51], [4.6, 16.36, 33.74], [2.26, 13.62, 33.72], [0.78, 12.43, 33.26], [1.36, 15.16, 33.27], [3.0, 13.29, 31.91], [3.87, 15.97, 31.95], [1.36, 0.5, 30.31], [0.84, 14.22, 30.24], [2.39, 13.09, 30.18], [4.51, 15.83, 30.23], [3.18, 14.7, 29.25], [3.68, 11.86, 29.26], [3.62, 6.82, 47.1], [3.22, 9.55, 47.1], [4.46, 8.34, 46.24], [2.38, 11.07, 46.25], [0.85, 9.92, 46.21], [1.26, 7.18, 46.2], [2.99, 10.95, 44.46], [3.86, 8.22, 44.46], [1.36, 9.05, 43.13], [0.76, 11.78, 43.13], [2.28, 10.6, 42.73], [4.58, 7.86, 42.73], [3.07, 6.89, 41.88], [3.78, 9.63, 41.88], [1.41, 10.69, 40.8], [0.71, 7.95, 40.8], [2.2, 7.0, 39.94], [4.65, 9.73, 39.94], [3.15, 8.52, 39.55], [3.7, 11.25, 39.55], [0.65, 9.37, 38.21], [1.47, 6.64, 38.21], [3.7, 7.49, 36.87], [3.15, 10.22, 36.88], [4.65, 9.01, 36.48], [2.2, 11.74, 36.48], [0.71, 10.79, 35.63], [1.41, 8.06, 35.63], [3.78, 9.11, 34.54], [3.07, 11.85, 34.53], [4.61, 10.9, 33.78], [2.25, 8.15, 33.78], [0.78, 6.94, 33.27], [1.34, 9.68, 33.28], [3.1, 7.74, 32.07], [3.77, 10.58, 32.04], [1.3, 11.55, 30.3], [0.89, 8.87, 30.55], [2.36, 7.69, 30.38], [4.49, 10.38, 30.36], [3.28, 9.16, 29.53], [3.39, 6.44, 29.25], [3.62, 1.35, 47.1], [3.22, 4.08, 47.1], [4.46, 2.87, 46.24], [2.38, 5.6, 46.25], [0.85, 4.45, 46.21], [1.26, 1.72, 46.2], [2.99, 5.48, 44.46], [3.86, 2.75, 44.46], [1.36, 3.58, 43.13], [0.76, 6.31, 43.13], [2.28, 5.13, 42.73], [4.58, 2.4, 42.73], [3.07, 1.43, 41.88], [3.78, 4.16, 41.88], [1.41, 5.22, 40.8], [0.71, 2.49, 40.8], [2.2, 1.53, 39.94], [4.65, 4.26, 39.94], [3.15, 3.05, 39.55], [3.7, 5.79, 39.55], [0.65, 3.9, 38.21], [1.47, 1.17, 38.21], [3.7, 2.02, 36.87], [3.15, 4.75, 36.88], [4.65, 3.54, 36.48], [2.2, 6.28, 36.48], [0.71, 5.32, 35.63], [1.41, 2.59, 35.63], [3.78, 3.63, 34.5], [3.08, 6.36, 34.52], [4.57, 5.41, 33.67], [2.25, 2.69, 33.73], [0.76, 1.49, 33.27], [1.36, 4.23, 33.27], [2.97, 2.33, 31.94], [3.89, 5.03, 31.85], [1.13, 6.2, 30.33], [0.92, 3.38, 30.19], [2.35, 2.15, 30.21], [4.47, 4.96, 30.07], [3.32, 3.57, 29.23], [3.79, 1.02, 29.36]], "relaxed_positions_A": [[2.37, 1.37, 6.66], [0.0, 2.74, 7.28], [0.0, 0.0, 9.25], [2.37, 1.37, 11.11], [0.0, 2.73, 12.1], [2.37, 1.37, 14.07], [0.0, 2.73, 15.07], [0.0, 0.0, 16.91], [2.37, 1.37, 18.76], [0.0, 2.73, 19.75], [2.37, 1.37, 21.72], [0.03, 2.74, 22.71], [4.63, 0.07, 24.59], [2.02, 1.41, 26.59], [4.38, 2.45, 27.87], [4.73, 5.47, 6.66], [2.37, 6.84, 7.28], [2.37, 4.1, 9.25], [4.73, 5.47, 11.11], [2.37, 6.83, 12.1], [4.73, 5.47, 14.07], [2.37, 6.83, 15.07], [2.37, 4.1, 16.91], [4.73, 5.47, 18.76], [2.37, 6.83, 19.75], [4.73, 5.47, 21.72], [2.35, 6.82, 22.76], [2.53, 4.03, 24.65], [0.37, 5.2, 26.66], [2.76, 6.7, 27.29], [2.37, 9.57, 6.66], [0.0, 10.94, 7.28], [0.0, 8.2, 9.25], [2.37, 9.57, 11.11], [0.0, 10.93, 12.1], [2.37, 9.57, 14.07], [0.0, 10.93, 15.07], [0.0, 8.2, 16.91], [2.37, 9.57, 18.76], [0.0, 10.93, 19.75], [2.37, 9.57, 21.72], [-0.01, 10.92, 22.71], [4.63, 8.2, 24.62], [1.86, 9.59, 26.64], [4.13, 11.25, 27.32], [4.73, 13.67, 6.66], [2.37, 15.04, 7.28], [2.37, 12.3, 9.25], [0.0, 13.67, 11.11], [2.37, 15.03, 12.1], [0.0, 13.67, 14.07], [2.37, 15.03, 15.07], [2.37, 12.3, 16.91], [0.0, 13.67, 18.76], [2.37, 15.03, 19.75], [0.0, 13.67, 21.72], [2.35, 15.05, 22.71], [2.38, 12.3, 24.51], [0.22, 13.76, 26.3], [2.61, 15.07, 27.34], [3.63, 12.29, 47.09], [3.23, 15.02, 47.09], [4.47, 13.81, 46.24], [2.39, 0.14, 46.24], [0.86, 15.39, 46.2], [1.26, 12.66, 46.2], [3.0, 0.02, 44.45], [3.87, 13.69, 44.45], [1.36, 14.52, 43.12], [0.77, 0.85, 43.12], [2.28, 16.07, 42.72], [4.59, 13.33, 42.72], [3.08, 12.37, 41.87], [3.78, 15.1, 41.87], [1.42, 16.16, 40.79], [0.71, 13.42, 40.79], [2.21, 12.47, 39.94], [4.66, 15.2, 39.94], [3.16, 13.99, 39.54], [3.71, 0.32, 39.54], [0.65, 14.84, 38.21], [1.48, 12.11, 38.21], [3.71, 12.96, 36.87], [3.16, 15.69, 36.87], [4.66, 14.48, 36.47], [2.21, 0.81, 36.47], [0.71, 16.26, 35.62], [1.42, 13.53, 35.62], [3.79, 14.55, 34.54], [3.07, 0.89, 34.53], [4.59, 16.33, 33.71], [2.28, 13.59, 33.69], [0.79, 12.4, 33.28], [1.36, 15.13, 33.29], [3.03, 13.3, 31.91], [3.87, 15.99, 31.94], [1.4, 0.47, 30.31], [0.85, 14.21, 30.27], [2.4, 13.09, 30.17], [4.53, 15.82, 30.21], [3.18, 14.72, 29.26], [3.69, 11.88, 29.26], [3.63, 6.82, 47.09], [3.23, 9.55, 47.09], [4.47, 8.34, 46.24], [2.39, 11.07, 46.24], [0.86, 9.92, 46.2], [1.26, 7.19, 46.2], [3.0, 10.95, 44.45], [3.87, 8.22, 44.45], [1.36, 9.05, 43.12], [0.77, 11.78, 43.12], [2.28, 10.6, 42.72], [4.59, 7.87, 42.72], [3.08, 6.9, 41.87], [3.78, 9.63, 41.87], [1.42, 10.69, 40.79], [0.71, 7.96, 40.79], [2.21, 7.0, 39.94], [4.66, 9.73, 39.94], [3.16, 8.52, 39.54], [3.71, 11.26, 39.54], [0.65, 9.37, 38.21], [1.48, 6.64, 38.21], [3.71, 7.49, 36.87], [3.16, 10.22, 36.87], [4.66, 9.01, 36.47], [2.21, 11.75, 36.47], [0.71, 10.79, 35.62], [1.42, 8.06, 35.62], [3.78, 9.1, 34.55], [3.08, 11.83, 34.55], [4.6, 10.86, 33.74], [2.26, 8.11, 33.75], [0.79, 6.91, 33.27], [1.35, 9.66, 33.29], [3.12, 7.75, 32.06], [3.8, 10.59, 32.0], [1.33, 11.55, 30.36], [0.92, 8.86, 30.57], [2.38, 7.7, 30.36], [4.53, 10.38, 30.31], [3.31, 9.16, 29.51], [3.41, 6.46, 29.23], [3.63, 1.35, 47.09], [3.23, 4.09, 47.09], [4.47, 2.88, 46.24], [2.39, 5.61, 46.24], [0.86, 4.46, 46.2], [1.26, 1.72, 46.2], [3.0, 5.49, 44.45], [3.87, 2.75, 44.45], [1.36, 3.59, 43.12], [0.77, 6.32, 43.12], [2.28, 5.13, 42.72], [4.59, 2.4, 42.72], [3.08, 1.43, 41.87], [3.78, 4.17, 41.87], [1.42, 5.22, 40.79], [0.71, 2.49, 40.79], [2.21, 1.54, 39.94], [4.66, 4.27, 39.94], [3.16, 3.06, 39.54], [3.71, 5.79, 39.54], [0.65, 3.91, 38.21], [1.48, 1.17, 38.21], [3.71, 2.03, 36.87], [3.16, 4.76, 36.87], [4.66, 3.55, 36.47], [2.21, 6.28, 36.47], [0.71, 5.33, 35.62], [1.42, 2.59, 35.62], [3.79, 3.63, 34.5], [3.09, 6.34, 34.53], [4.55, 5.37, 33.58], [2.28, 2.66, 33.68], [0.76, 1.47, 33.29], [1.35, 4.21, 33.27], [2.94, 2.33, 31.91], [3.91, 5.05, 31.8], [1.17, 6.19, 30.34], [0.89, 3.35, 30.1], [2.35, 2.13, 30.13], [4.52, 4.97, 29.94], [3.29, 3.6, 29.22], [3.85, 1.05, 29.37]], "largest_force_eV_per_A": 0.076}, "notes_on_the_results": {"warnings": ["The slab of Ta₂O₅ carries a field. The values are less sure for that.", "The comparison with measurements had no search of the whole zone, and took every spin–orbit shift from r²SCAN, so it doesn't test how the edges of CaMg₂Bi₂ are found here."], "why_null": "Values of valence_offset_eV, conduction_offset_eV, interface_dipole_eV and alignment that aren't known to be sound are left out."}, "run_times": ["structure search with the learned potential PET-MAD and D3 (186 atoms): 387 s on 16 vCPUs (AMD EPYC).", "r²SCAN+rVV10 potentials and edges of a bulk crystal in our DFT code, 2 runs (5 to 14 atoms): 5 to 9 s each on 16 vCPUs (AMD EPYC, Intel Xeon).", "HSE06 band edges of a bulk crystal in our DFT code, 2 runs (5 to 14 atoms): 10 to 15 s each on 16 vCPUs (AMD EPYC).", "r²SCAN+rVV10 relaxation of a slab in our DFT code, 3 runs (60 to 186 atoms): 55 to 585 s each on 16 vCPUs (AMD EPYC).", "r²SCAN+rVV10 single point of a slab in our DFT code, 3 runs (60 to 186 atoms): 69 to 1,300 s each on 16 vCPUs (Intel Xeon).", "HSE06 band edges of CaMg₂Bi₂, at listed points and over the zone, in our DFT code (5 atoms): 13 s on 16 vCPUs (AMD EPYC).", "HSE06 band edges of CaMg₂Bi₂ over the zone, without and with spin–orbit coupling, each started from r²SCAN, in our DFT code (5 atoms): 109 s on 16 vCPUs (Intel Xeon).", "HSE06 band edges of Ta₂O₅, at listed points and over the zone, in our DFT code (14 atoms): 20 s on 16 vCPUs (AMD EPYC)."]}